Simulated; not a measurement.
{"material": "Fm-3m TbTe(100) on P3₁21 Te(10-10)", "family": "metals on semiconductors and insulators", "design": {"substrate": "Te", "film": "TbTe", "fit": 1}, "method": "One abrupt interface between two stoichiometric slabs in vacuum, at 0 K, with the film strained to the substrate. Indices are on the axes of each space group's standard setting. Each crystal was relaxed beforehand in r²SCAN+rVV10 in VASP. The learned potential PET-MAD ranked its faces and endings, and with D3 chose the arrangement, and but for magnetic metals and some other magnets set the film's thinning and inner displacements and each slab's far face, which DFT holds as they are. r²SCAN+rVV10 in our DFT code (PAW, 480 eV, dipole correction) relaxed up to 6 Å on each side of the interface, and the same atoms of each slab alone, for up to three pairs of endings. The values are those of the pair with the highest work of separation less the cost of its two cuts, which is the potential's less what the bare slabs gain in DFT. Band edges are those of the unstrained bulk crystals in HSE06, plus any spin–orbit shift from r²SCAN in VASP, lined up by the atoms' potentials in each slab's middle, and followed to the interface along any field there.", "check_against_measurements": {"summary": "The barriers were compared with published measurements on 249 pairs, whatever face was measured and with a pair's two barriers related by its measured gap, and were 0.45 eV off for electrons and 0.53 for holes (root mean square), with the largest misses on wide gaps. Their differences between two substrates under one metal beat predicting none, though for electrons only narrowly without the gaps of over 5 eV, but those between two metals on one substrate didn't: they were 0.44 eV off against 0.38, though 70% of those measured at 0.2 eV or more had the right sign. The works were compared with those of 62 pairs, mostly from liquid drops on ceramics or glass and then raised by 28% (the median by which the solid metals' calculated surface energies exceed their liquids' measured surface tensions), and were 0.76 J/m² too high on average, most of all on nitrides, SiC and diamond, and their differences were worse than predicting none (1.04 against 0.54 J/m²). The dipole is unchecked. Where two metals' barriers were calculated to differ by 0.65 eV or more, the measured difference was typically a third of that, so a ranking of metals is the calculation's, and may not hold in real contacts. The 25 electron barriers that were calculated at 0.6 eV or less, with 1.5 eV or more for holes, were 0.5 eV too low on average. About a fifth of the library was added after this comparison: most of its magnets, ordered alloys and semimetals, every crystal of over 24 atoms, and those with Pr, Nd or a noble gas. Eleven electron barriers with those metals, seven of them Cr's, were then 0.77 eV off, or 0.43 without Cr on BN, which was 2.2 eV too low. Three more were stopped unfinished.", "properties": {"electron barrier": {"bar": "missed, with an error in a change of substrate of 0.63 eV, against a bar of 0.40 and 1.31 for predicting no change", "least_change_taken_as_resolved": "0.65 eV"}, "hole barrier": {"bar": "missed, with an error in a change of substrate of 0.80 eV, against a bar of 0.40 and 1.71 for predicting no change", "least_change_taken_as_resolved": "0.8 eV"}}, "failed": {"a barrier's change between two metals on one substrate": "an error of 0.44 eV, against a bar of 0.40 and 0.38 for predicting no change", "work of separation": "an error in a change of 1.04 J/m², against a bar of 0.45 and 0.54 for predicting no change"}}, "known_limit": "Against measurements of liquid metals on crystals with a gap, this method's works of separation did worse than predicting no change. They are those of ideal, clean faces, and can be many times the measured ones, above all on diamond, SiC and nitrides. Where our DFT code holds a lanthanide's 4f shell in the core, it uses pslibrary's PAW files with an added f projector. That projector was set by agreement with VASP, so a repeat in VASP isn't wholly independent.", "warnings": ["The 4f electrons of Tb are held in the core, as for a trivalent atom, by pslibrary's PAW files with an added f projector that was set by agreement with VASP.", "Nothing tests how far the two crystals would react in time, or whether this interface could be grown. Other faces, endings or oxygen contents can give very different values."], "caution": "Some of these results are doubtful; see the notes after them.", "substrate": {"formula": "Te", "space_group": "P3_121", "lattice_lengths_A": [4.467, 4.467, 5.95], "face": "(10-10)", "cells_in_the_ending": 1, "outer_planes_before_relaxing": "Te, Te at 1.0 Å, Te at 2.1 Å", "hse06_gap_eV": 0.41, "r2scan_rvv10_gap_without_spin_orbit_coupling_eV": 0.34, "spin_orbit_coupling_included": true, "bare_ionisation_energy_eV": 4.7, "bare_electron_affinity_eV": 4.29}, "film": {"formula": "TbTe", "space_group": "Fm-3m", "lattice_lengths_A": [6.145, 6.145, 6.145], "face": "(100)", "cells_in_the_ending": 1, "outer_planes_before_relaxing": "TbTe, TbTe at 3.1 Å", "on_the_relaxed_bare_face": "each element's outermost atom lies at a depth of 0.0 Å for Te and 0.6 Å for Tb", "note": "The lattice lengths are the unstrained crystal's, and the bare levels the strained film's.", "bare_work_function_eV": 3.05}, "fit": "4 cells of TbTe(100) on 3 of Te(10-10), with [011] along [1-210], in 79.7 Å² and 86 atoms; the film is strained by +2.8% and +2.7% in the plane and −0.6% along its normal", "values": {"electron_barrier_eV": 0.32, "hole_barrier_eV": 0.09, "work_of_separation_J_per_m2": 1.58, "shortest_distance_across_A": 2.99, "interface_dipole_eV": -1.56}, "standard_errors": {}, "definitions": {"electron_barrier_eV": "The substrate's conduction edge less the Fermi level.", "hole_barrier_eV": "The Fermi level less the substrate's valence edge.", "work_of_separation_J_per_m2": "The energy to part the interface into two relaxed slabs, with the film still strained.", "shortest_distance_across_A": "The shortest distance between an atom of the substrate and one of the film.", "interface_dipole_eV": "How far joining raises the film's levels against the substrate's, from where a common vacuum level puts them."}, "search": ["the learned potential PET-MAD, with D3's dispersion, relaxed 32 placings, and has a work of separation of 1.52 J/m² for this one", "Te ends, before relaxing and in one cell of its face, in Te, Te at 1.0 Å, Te at 2.1 Å", "TbTe ends, before relaxing and in one cell of its face, in TbTe, TbTe at 3.1 Å", "the potential has no spin, and was given Y in place of Tb"], "other_endings": [], "bonding": "shortest distance across 2.99 Å (Tb–Te, the film's atom first); contacts within 1.17 times their covalent radii and 0.7 Å of both atoms' shortest: Tb–Te 17.6 per nm² at 2.99–3.20 Å", "structure": {"cell_A": [[4.467, 0.0, 0.0], [0.0, 17.851, 0.0], [0.0, 0.0, 48.0]], "symbols": "Te Te Te Te Te Te Te Te Te Te Te Te Te Te Te Te Te Te Te Te Te Te Te Te Te Te Te Te Te Te Te Te Te Te Te Te Te Te Te Te Te Te Te Te Te Te Te Te Te Te Te Te Te Te Tb Te Tb Te Tb Te Tb Te Tb Te Tb Te Tb Te Tb Te Tb Te Tb Te Tb Te Tb Te Tb Te Tb Te Tb Te Tb Te", "substrate_atoms": 54, "positions_from_the_learned_potential_A": [[2.75, 17.74, 6.98], [1.07, 1.9, 7.89], [2.82, 3.88, 9.0], [0.57, 17.84, 10.9], [3.28, 1.98, 11.91], [0.59, 3.97, 12.94], [2.83, 0.0, 14.75], [1.05, 1.98, 15.78], [2.83, 3.97, 16.8], [0.59, 0.0, 18.62], [3.28, 1.98, 19.65], [0.59, 3.97, 20.67], [2.83, 0.0, 22.49], [1.05, 1.98, 23.51], [2.77, 4.0, 24.54], [0.28, 0.33, 25.91], [2.31, 1.78, 28.21], [0.47, 3.91, 28.19], [2.75, 5.84, 6.98], [1.07, 7.85, 7.89], [2.82, 9.83, 9.0], [0.57, 5.94, 10.9], [3.28, 7.93, 11.91], [0.59, 9.92, 12.94], [2.83, 5.95, 14.75], [1.05, 7.93, 15.78], [2.83, 9.92, 16.8], [0.59, 5.95, 18.62], [3.28, 7.93, 19.65], [0.59, 9.92, 20.67], [2.83, 5.95, 22.49], [1.05, 7.93, 23.51], [2.74, 10.02, 24.59], [2.56, 6.13, 28.0], [4.0, 8.61, 27.89], [1.28, 11.42, 29.06], [2.75, 11.79, 6.98], [1.07, 13.8, 7.89], [2.82, 15.78, 9.0], [0.57, 11.89, 10.9], [3.28, 13.88, 11.91], [0.59, 15.87, 12.94], [2.83, 11.9, 14.75], [1.05, 13.88, 15.78], [2.83, 15.87, 16.8], [0.59, 11.9, 18.62], [3.28, 13.88, 19.65], [0.59, 15.87, 20.67], [2.83, 11.9, 22.49], [1.05, 13.88, 23.51], [3.1, 16.06, 24.63], [0.96, 12.32, 26.11], [3.54, 14.21, 27.49], [0.14, 16.72, 28.48], [0.83, 10.37, 40.53], [3.07, 12.6, 41.02], [3.08, 12.61, 37.9], [0.85, 10.38, 37.63], [1.01, 10.34, 34.13], [3.18, 12.62, 34.81], [3.51, 12.99, 30.33], [3.34, 10.26, 31.91], [0.83, 5.91, 40.53], [3.07, 8.14, 41.02], [3.08, 8.15, 37.9], [0.85, 5.92, 37.63], [0.82, 5.89, 34.56], [3.1, 8.08, 34.84], [1.74, 8.44, 29.89], [0.59, 6.01, 31.58], [0.83, 1.44, 40.53], [3.07, 3.67, 41.02], [3.08, 3.69, 37.9], [0.85, 1.46, 37.63], [0.81, 1.45, 34.62], [3.04, 3.68, 34.72], [2.73, 4.02, 30.41], [0.28, 1.7, 31.64], [0.83, 14.83, 40.53], [3.07, 17.06, 41.02], [3.08, 17.08, 37.9], [0.85, 14.85, 37.63], [0.91, 14.84, 34.59], [3.09, 17.07, 34.69], [2.4, 17.65, 30.44], [1.29, 14.88, 31.57]], "relaxed_positions_A": [[2.75, 17.74, 6.98], [1.07, 1.9, 7.89], [2.82, 3.88, 9.0], [0.57, 17.84, 10.9], [3.28, 1.98, 11.91], [0.59, 3.97, 12.94], [2.83, 0.0, 14.75], [1.05, 1.98, 15.78], [2.83, 3.97, 16.8], [0.59, 0.0, 18.62], [3.28, 1.98, 19.65], [0.59, 3.97, 20.67], [2.83, 0.0, 22.49], [1.05, 1.98, 23.51], [2.77, 4.01, 24.52], [0.32, 0.3, 26.01], [2.35, 1.87, 28.21], [0.49, 4.02, 28.16], [2.75, 5.84, 6.98], [1.07, 7.85, 7.89], [2.82, 9.83, 9.0], [0.57, 5.94, 10.9], [3.28, 7.93, 11.91], [0.59, 9.92, 12.94], [2.83, 5.95, 14.75], [1.05, 7.93, 15.78], [2.83, 9.92, 16.8], [0.59, 5.95, 18.62], [3.28, 7.93, 19.65], [0.59, 9.92, 20.67], [2.83, 5.95, 22.49], [1.05, 7.93, 23.51], [2.83, 9.95, 24.51], [2.63, 6.21, 27.95], [4.12, 8.67, 27.88], [1.4, 11.46, 28.95], [2.75, 11.79, 6.98], [1.07, 13.8, 7.89], [2.82, 15.78, 9.0], [0.57, 11.89, 10.9], [3.28, 13.88, 11.91], [0.59, 15.87, 12.94], [2.83, 11.9, 14.75], [1.05, 13.88, 15.78], [2.83, 15.87, 16.8], [0.59, 11.9, 18.62], [3.28, 13.88, 19.65], [0.59, 15.87, 20.67], [2.83, 11.9, 22.49], [1.05, 13.88, 23.51], [3.15, 16.09, 24.64], [0.87, 12.28, 26.03], [3.62, 14.11, 27.2], [0.09, 16.82, 28.63], [0.84, 10.52, 40.51], [3.08, 12.75, 41.01], [3.09, 12.76, 37.89], [0.86, 10.53, 37.61], [1.03, 10.51, 34.1], [3.18, 12.76, 34.82], [3.64, 13.15, 30.11], [3.37, 10.48, 31.86], [0.84, 6.06, 40.51], [3.08, 8.29, 41.01], [3.09, 8.3, 37.89], [0.86, 6.07, 37.61], [0.83, 6.05, 34.54], [3.11, 8.27, 34.82], [1.88, 8.5, 29.89], [0.52, 6.18, 31.56], [0.84, 1.59, 40.51], [3.08, 3.82, 41.01], [3.09, 3.84, 37.89], [0.86, 1.61, 37.61], [0.82, 1.62, 34.59], [3.05, 3.86, 34.72], [2.68, 4.14, 30.39], [0.31, 1.94, 31.64], [0.84, 14.98, 40.51], [3.08, 17.21, 41.01], [3.09, 17.23, 37.89], [0.86, 15.0, 37.61], [0.93, 14.99, 34.55], [3.11, 17.22, 34.66], [2.36, 17.77, 30.48], [1.4, 14.89, 31.57]], "largest_force_eV_per_A": 0.056}, "notes_on_the_results": {"warnings": ["The joined cell has rearranged, moving an atom of Te in Te by 2.6 Å and an atom of Tb in TbTe by 2.1 Å, and another search could end elsewhere.", "The crystals have begun to react or mix, and the values include that. These atoms have lost at least half of their shortest bonds to their own crystal, and are bonded to the other: 1 Tb of TbTe (from Te to Te)."]}, "run_times": ["structure search with the learned potential PET-MAD and D3 (86 atoms): 175 s on 16 vCPUs (AMD EPYC).", "r²SCAN+rVV10 potentials and edges of a bulk crystal in our DFT code (3 atoms): 4 s on 16 vCPUs (AMD EPYC).", "HSE06 band edges of a bulk crystal in our DFT code (3 atoms): 7 s on 16 vCPUs (AMD EPYC).", "r²SCAN+rVV10 relaxation of a slab in our DFT code, 3 runs (32 to 86 atoms): 54 to 644 s each on 16 vCPUs (AMD EPYC).", "r²SCAN+rVV10 single point of a slab in our DFT code, 3 runs (32 to 86 atoms): 31 to 217 s each on 16 vCPUs (AMD EPYC)."]}